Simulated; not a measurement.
{"formula": "CaZrNi2", "space_group": "P4/mmm", "property": "plasma frequency and Fermi velocity", "method": {"name": "r²SCAN", "program": "The DFT code and BoltzTraP2 26.3.1", "known_error": "In our tests on 28 metals, its plasma frequencies missed the measured ones by 13% in the median and were mostly too high, most of all in the magnets Fe and FeSn, at 1.7 and 2.6 times the measured."}, "notes": ["BoltzTraP2 interpolated the bands from 256 irreducible k-points. The sums over the Fermi surface are at 300 K, without spin–orbit coupling. The plasma frequency is Drude's, unscreened. All electrons are taken to have one mean free path λ, which isn't calculated. Correlations that make electrons heavier are left out."], "values": {"plasma_frequency_eV": 4.34, "rms_fermi_velocity_1e5_m_per_s": 4.58, "resistivity_times_mean_free_path_1e-16_ohm_m2": 12.6, "lowest_plasma_frequency_eV": 3.49, "highest_plasma_frequency_eV": 4.71, "resistivity_times_mean_free_path_along_best_axis_1e-16_ohm_m2": 11.3, "resistivity_times_mean_free_path_along_worst_axis_1e-16_ohm_m2": 16.7}, "structure": {"cell": {"a": 3.268, "c": 6.853}, "sites": [["Ca", "1a", 0, 0, 0], ["Zr", "1b", 0, 0, 0.5], ["Ni", "2h", 0.5, 0.5, 0.3072]], "relaxed_in": "r²SCAN", "starting_structure": "a guess, made by putting other elements into a known structure and scaling its cell"}, "ground_state": {"method": "r²SCAN", "program": "dft", "energy_above_hull_meV_per_atom": 102, "magnetic_order": "none"}, "notes_on_the_results": {"notes": ["The plasma frequency is 4.71 eV in the ab plane and 3.49 along c, with a root mean square of 4.34. On their own k-mesh, these sums have 0.63 states per eV and atom at the Fermi level.", "The resistivity times λ is 11.3 × 10⁻¹⁶ Ω m² in the ab plane and 16.7 along c, with a harmonic mean of 12.6."]}, "run_times": {"this_property": ["r²SCAN single point with band energies, 3 runs (4 atoms, 576 k-points): from 10 s (bands at 105 k-points) to 15 s (bands at 320 k-points) on 4 vCPUs (AMD EPYC), summing to 38 s.", "BoltzTraP2, band interpolation and Boltzmann transport, 2 runs (4 atoms, 4 bands): 6 s (105 irreducible k-points) and 6 s (256 irreducible k-points) on 4 vCPUs (AMD EPYC).", "Together these used 3.3 vCPU-minutes."]}}